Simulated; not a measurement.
{"property": "nucleation of a metal on a surface: a small cluster, flat against heaped", "metal": "Ag", "atoms": 3, "substrate": "Ta(110)", "series": ["Ag clusters on Ta(110), by the number of atoms", "Clusters of 3 atoms on Ta(110), by the metal", "Clusters of 3 Ag atoms, by the substrate"], "slab": "The slab was cut from the bulk crystal, and its lowest 48 atoms are held. Its cell has 96 atoms.", "method": "Plane-wave PAW DFT, with a dipole correction, a 3×3 k-mesh and 0.15 eV of Gaussian smearing, from which the energies are extrapolated to none. r²SCAN+rVV10 (cutoff 450 eV) chose the structures. RPBE (420 eV) and PBEsol (420 eV) relaxed those again wherever they give a value, with no wider search. Each of these has its own lattice constant. In the DFT code each final energy had a search for lower electronic states with collinear spins, which doesn't try every magnetic order. There is no spin–orbit, zero-point or thermal term, and no vibrations were calculated. The free atom is in each method's lowest state, which needn't be the real atom's.", "search": "The learned potentials PET-MAD-S v1.6.0 and PET-OMat-S v1.0.0 (with D3) relaxed 200 random, grown and altered starts, and any that split or came within 4.3 Å of its periodic image was dropped. r²SCAN+rVV10 at 450 eV on a 2×2 k-mesh shifted off Γ began to relax 8 of their low structures, and went on with 5, of which 2 had the full settings. A potential also chose some of the relaxations' steps, but every structure here ends on DFT's own forces (at most 0.06 eV/Å, or 0.08 in the other relaxed methods).", "definitions": "A cluster is heaped if an atom sits on top of others, or stands over 1.2 Å above one and clearly further from the slab, so an upright one counts. Any other is called flat, and can be tilted, puckered or even three-dimensional. Either may be a saddle. One under which a bond of the slab has parted counts apart, as reacted. Reactions, alloying and defects weren't searched for. But for their difference, the energies are of the lower of flat and heaped, and a positive binding is a gain.", "known_errors": "This method missed our own marks against measurements. In r²SCAN+rVV10, dimers' binding on metals had a median error of 47% (0.09 eV; always guessing the measured median gives 34%), too strong in 6 of 14, with the right sign in 10 of 11 changes over 0.1 eV. Lone atoms' binding, nearly all on metals, had a median error of 26% (0.53 eV; always guessing the measured median gives 15%), too strong in 21 of 26, with the right sign in 48 of 62 changes over 0.1 eV. Whether the flat cluster of six is the lower gave the observed wetting in 50 of 59 pairs, and wrongly said 'wets' in 9 and 'does not wet' in 0, while guessing that metals alone are wetted gets 50. No nitride, silica or passivated face was among these. A search of twice the effort from another seed, on 25 random pairs of this sort, ended over 0.1 eV lower for 8 of 129 structures and as much higher for 1 (by at most 1.2 eV, or 11% of that one's binding against free atoms). It found 6 forms that the first hadn't, and missed 3. With a denser mesh (and a metal one layer thicker) or a wider sheet, the binding per atom of 12 clusters of four against free atoms moved by at most 0.09 eV (2%). Heaped less flat moved by at most 0.11 eV (10% of its mean size), but for one case whose new search missed the lowest heap, by 2.0 eV.", "energies_eV": {"binding per atom, against lone adatoms": {"r²SCAN+rVV10": 0.01, "RPBE": -0.04, "PBEsol": 0.03}, "binding of the last atom, against a lone adatom": {"r²SCAN+rVV10": 0.04, "RPBE": -0.05, "PBEsol": 0.07}, "energy per atom over the bulk metal": {"r²SCAN+rVV10": -0.3, "RPBE": -0.54, "PBEsol": -0.3}, "binding per atom, against free atoms": {"r²SCAN+rVV10": 3.47, "RPBE": 2.56, "PBEsol": 3.39}}, "agreement_on_the_sign": {"binding per atom, against lone adatoms": "too close to tell, as a value is within 0.04 eV of zero"}, "forms_not_found": {"heaped": "Of the heaped structures that r²SCAN+rVV10 followed, 1 became flat."}, "structures_in_r²SCAN+rVV10": {"surface_cell_ang": [[11.41, -8.07], [7.61, 10.76]], "flat": {"shape": "a line", "raised_atoms": 0, "distances_between_neighbours_ang": [2.91, 2.91], "each_atom's_nearest_in_the_slab_ang": ["Ta 2.78, Ta 2.78, Ta 3.14, Ta 3.15", "Ta 2.76, Ta 2.77, Ta 3.09, Ta 3.14", "Ta 2.76, Ta 2.77, Ta 3.10, Ta 3.13"], "heights_over_the_clean_slab's_highest_atom_but_H_ang": [2.2, 2.16, 2.16], "largest_move_of_a_slab_atom_but_H_ang": 0.12, "bader_charge_e": -1.2, "atoms'_Hirshfeld_moments_muB": [0.0, 0.0, 0.0], "moment_of_the_cell_muB": 0.0, "work_function_eV": 4.49, "binding_within_the_cluster_lifted_off_and_frozen_eV": 2.34, "binding_of_that_frozen_cluster_to_the_slab_eV": 8.09, "distance_to_its_periodic_image_ang": 9.8, "atoms_from_its_middle_ang": ["Ag 0.00 0.00 0.03", "Ag -2.91 -0.02 -0.01", "Ag 2.91 0.02 -0.01"], "nearest_slab_atoms_ang": ["Ta 3.90 1.41 -2.18", "Ta -3.88 -1.42 -2.18", "Ta -1.81 1.40 -2.12", "Ta 1.83 -1.41 -2.12", "Ta 1.06 1.39 -2.13", "Ta -1.05 -1.40 -2.13", "Ta -4.72 1.33 -2.13", "Ta 4.73 -1.34 -2.13"]}}, "lone_adatom": {"binding_against_the_free_atom_eV": {"r²SCAN+rVV10": 3.46, "RPBE": 2.59, "PBEsol": 3.35}, "in_r²SCAN+rVV10": {"each_atom's_nearest_in_the_slab_ang": ["Ta 2.75, Ta 2.75, Ta 3.11, Ta 3.11"], "heights_over_the_clean_slab's_highest_atom_but_H_ang": [2.14], "largest_move_of_a_slab_atom_but_H_ang": 0.09, "bader_charge_e": -0.41, "atoms'_Hirshfeld_moments_muB": [0.0], "moment_of_the_cell_muB": 0.0, "work_function_eV": 4.77}}, "free_atom's_unpaired_electrons": {"r²SCAN+rVV10": 1.0, "RPBE": 1.0, "PBEsol": 1.0}, "bulk_metal_cohesive_energy_eV": {"r²SCAN+rVV10": 3.17, "RPBE": 2.02, "PBEsol": 3.09}, "clean_slab_in_r²SCAN+rVV10": {"work_function_eV": 4.99}, "other_runs": "Those of the lone adatom, the clean slab and the other references are in this pair's record of two atoms, and each smaller cluster's in its own.", "run_times": ["search for a cluster's structures on the learned potential PET-MAD-S v1.6.0 (99 atoms): 243 s on 8 vCPUs (AMD EPYC).", "search for a cluster's structures on the learned potential PET-OMat-S v1.0.0 (99 atoms): 144 s on 8 vCPUs (AMD EPYC).", "r²SCAN+rVV10 points of a first look at a cluster (first steps chosen on PET-MAD-S v1.6.0, corrected to them), in the DFT code, 3 runs (99 atoms): 353 to 675 s each on 8 vCPUs (AMD EPYC, Intel Xeon).", "r²SCAN+rVV10 points of a first look at a cluster (first steps chosen on PET-OMat-S v1.0.0, corrected to them), in the DFT code, 5 runs (99 atoms): 353 to 550 s each on 8 vCPUs (AMD EPYC, Intel Xeon).", "r²SCAN+rVV10 points that relax a cluster (first steps chosen on PET-OMat-S v1.0.0, corrected to them), in the DFT code (99 atoms): 943 s on 8 vCPUs (AMD EPYC).", "r²SCAN+rVV10 points that relax a cluster, with the search for lower states (first steps chosen on PET-OMat-S v1.0.0, corrected to them), in the DFT code, 2 runs (99 atoms): 822 to 946 s each on 32 vCPUs (AMD EPYC).", "RPBE points that relax a cluster, with the search for lower states (first steps chosen on PET-OMat-S v1.0.0, corrected to them), in the DFT code (99 atoms): 410 s on 32 vCPUs (AMD EPYC).", "PBEsol points that relax a cluster, with the search for lower states (first steps chosen on PET-OMat-S v1.0.0, corrected to them), in the DFT code (99 atoms): 264 s on 32 vCPUs (AMD EPYC).", "r²SCAN+rVV10 single points of a cluster lifted off its slab, with the search for lower states, in the DFT code (3 atoms): 32 s on 8 vCPUs (AMD EPYC)."]}